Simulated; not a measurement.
{"property": "how strain changes a point defect's energies", "host": "4H-SiC", "formula": "SiC", "defect": "As on a site of Si paired with an interstitial O", "symbol": "As_Si–O_i", "method": "Plane-wave PAW DFT, in a supercell of 160 sites with one k-point away from Γ, Gaussian smearing of 0.01 eV and no symmetry, at 0 K and without vibrations, dispersion or spin–orbit coupling. Each charge starts from its own lowest site, structure and spin, which a search of many sites, rebonded shapes and random moves had found in r²SCAN and HSE06, without strain and with an older build. HSE06 relaxed the atoms to 0.005 eV/Å without strain, and to 0.01 at each strain of the series. DD-r²SCAN and r²SCAN each moved the atoms again, without strain. Each method has its own lattice and elastic constants, and its cutoff's middle is 510 eV in HSE06, 570 eV in DD-r²SCAN and 570 eV in r²SCAN. DD-r²SCAN is a dielectric-dependent global hybrid on r²SCAN, whose 15.1% of exact exchange is the inverse of r²SCAN's optical permittivity. G₀W₀ gives only the slope of the host's gap, on r²SCAN's orbitals and lattice and among 6×6×2 k-points. Each relaxed cell was searched for lower electronic states. A strained one starts from the unstrained structure and magnetic order, so another form may come lower under strain. Dipoles come from the stress less the perfect supercell's, averaged over the defect's own symmetry. Charged formation energies have Kumagai and Oba's correction, with r²SCAN's static permittivity and its slope in the strain. Their dipoles take the band edge's own slope, in place of the program's estimated offset.", "known_error": "Against measurements, and as a share of their mean size, HSE06 missed the volumes of 12 dopants in Si, Ge, GaAs and diamond by 20% on average, the pressure shifts of 16 levels in Si, Ge, GaAs and InP by 19%, and the traceless dipoles of 6 defects in Si and diamond by 26%, with every clear sign right. Most of those levels' shifts are largely the band's own. No other host was checked, and so no oxide or nitride.", "definitions": "Strain and stress are positive in tension. The conventional cell's a lies along x and its b in the plane of x and y, and tensors are listed as xx, yy, zz, yz, xz and xy. The elastic dipole is minus the formation energy's slope in the strain, with the atoms' chemical potentials fixed. The relaxation volume is that energy's slope in the pressure, where 1 Å³ is 6.24 meV/GPa. It's the crystal's change of volume at a fixed number of sites. An atom's listed neighbours are only its nearest, and may leave out bonds that are over about a tenth longer. A charged defect's values depend on where its electrons go, and have the Fermi level tied to the valence band's top unless they name the conduction band. Where a strain splits either edge, dipoles and slopes take its mean, while the series takes the highest valence state and the lowest conduction one. Under biaxial strain the crystal is a film on the named plane with a free face, and under uniaxial stress a bar along the named direction with free sides, both by linear elasticity. Slopes are for the printed orientation under each equivalent plane or direction. The series takes at each sign the one that lowers the energy most, as if the defect could turn. Each charge is oriented and turned by itself, so the difference of two charges' printed slopes needn't be a level's. The values hold only for the printed form and its copies under the host's symmetry. Any form on an unlike site or along an unlike bond (basal instead of along c, or the reverse) wasn't strained, though it can lie close in energy and have slopes of the other sign.", "notes": [], "host_crystal": {"space_group": "P6_3mc", "a_b_c_Å": {"HSE06": [3.073, 3.073, 10.056], "DD-r²SCAN": [3.069, 3.069, 10.048], "r²SCAN": [3.078, 3.078, 10.077]}, "volume_per_atom_Å3": {"HSE06": 10.28, "DD-r²SCAN": 10.25, "r²SCAN": 10.33}, "bulk_modulus_GPa": {"HSE06": 232, "DD-r²SCAN": 235, "r²SCAN": 227}, "elastic_constants_in_HSE06_GPa": {"C11": 528, "C12": 115, "C13": 57, "C33": 577, "C44": 171, "C66": 207}, "band_gap_eV": {"HSE06": 3.15, "DD-r²SCAN": 3.51, "r²SCAN": 2.61}, "gap_under_pressure_meV_per_GPa": {"HSE06": 2.3, "DD-r²SCAN": 3.0, "r²SCAN": 2.3, "G₀W₀": 4.4}, "dipole_to_add_per_unit_charge_for_the_conduction_band_in_HSE06_eV": [-2.6, -2.6, 6.8, 0.0, 0.0, 0.0]}, "states": [{"charge": 1, "net_spin_μB": 0, "structure_in_HSE06": {"point_group_within_0.1_Å": "1", "in_words": "One O lies between the sites, with 1 C at 1.37 Å and 1 Si at 1.60 Å. One As has 4 C at 1.88 to 1.92 Å, and lies on a site of Si, which in the perfect crystal has 4 neighbours at a mean 1.88 Å. The host's other largest moves are C by 0.45 Å and Si by 0.44 Å.", "nearest_atoms_Å": ["O 1.03 -0.32 -0.77", "As -1.03 0.32 0.77", "C 0.57 -0.63 0.48", "Si 0.62 -0.57 -2.30", "C -0.98 0.31 2.67", "C -2.53 -0.60 0.02", "C -0.96 2.08 0.02"]}, "Bader_charges_and_volumes_in_HSE06": "O -1.51 e and 9.9 Å³; As +1.50 e and 10.6 Å³; the perfect host's C -2.86 e and 16.3 Å³; the perfect host's Si +2.86 e and 4.3 Å³", "elastic_dipole_eV": {"HSE06": [10.9, 8.3, 31.9, -0.7, -0.7, 2.3], "DD-r²SCAN": [11.0, 8.2, 32.5, -0.8, -0.9, 2.4], "r²SCAN": [11.2, 8.5, 32.3, -0.8, -0.8, 2.4]}, "relaxation_volume_Å3": {"HSE06": 11.8, "DD-r²SCAN": 11.8, "r²SCAN": 12.3}, "relaxation_volume_with_the_Fermi_level_at_the_conduction_band_Å3": {"HSE06": 12.2, "DD-r²SCAN": 12.3, "r²SCAN": 12.7}, "slopes_of_the_formation_energy": {"meV_per_%_of_biaxial_strain": {"(0 0 1)": {"HSE06": -129, "DD-r²SCAN": -133, "r²SCAN": -140}}, "meV_per_%_of_strain_under_uniaxial_stress": {"[1 0 0], [1 1 0]": {"HSE06": -67, "DD-r²SCAN": -70, "r²SCAN": -72}, "[0 1 0]": {"HSE06": -19, "DD-r²SCAN": -20, "r²SCAN": -23}}}}, {"charge": -1, "net_spin_μB": 0, "structure_in_HSE06": {"point_group_within_0.1_Å": "m", "in_words": "One O lies between the sites, with 3 Si at 1.73 to 1.74 Å. One As has 4 C at 1.93 Å, and lies on a site of Si, which in the perfect crystal has 4 neighbours at a mean 1.88 Å.", "nearest_atoms_Å": ["O 0.00 -0.87 -1.00", "As 0.00 0.87 1.00", "Si -1.43 -0.07 -1.53", "Si 1.43 -0.07 -1.53", "Si 0.00 -2.54 -1.50", "C -1.63 0.01 0.42", "C 1.63 0.02 0.42", "C 0.00 0.89 2.93", "C 0.00 2.69 0.36"]}, "Bader_charges_and_volumes_in_HSE06": "O -1.76 e and 8.6 Å³; As +1.45 e and 10.8 Å³", "elastic_dipole_eV": {"HSE06": [13.5, 14.9, 21.2, -0.2, 0.0, 0.0], "DD-r²SCAN": [14.0, 15.4, 21.9, -0.2, 0.0, 0.0], "r²SCAN": [13.9, 15.2, 21.6, -0.3, 0.0, 0.0]}, "relaxation_volume_Å3": {"HSE06": 11.4, "DD-r²SCAN": 11.7, "r²SCAN": 12.0}, "relaxation_volume_with_the_Fermi_level_at_the_conduction_band_Å3": {"HSE06": 11.1, "DD-r²SCAN": 11.2, "r²SCAN": 11.6}, "slopes_of_the_formation_energy": {"meV_per_%_of_biaxial_strain": {"(0 0 1)": {"HSE06": -243, "DD-r²SCAN": -254, "r²SCAN": -253}}, "meV_per_%_of_strain_under_uniaxial_stress": {"[1 0 0]": {"HSE06": -88, "DD-r²SCAN": -93, "r²SCAN": -93}, "[1 1 0], [0 1 0]": {"HSE06": -100, "DD-r²SCAN": -105, "r²SCAN": -105}}}}], "levels": [{"transition": "(+1/-1)", "above_the_valence_band_eV": {"HSE06": 2.17, "DD-r²SCAN": 2.25, "r²SCAN": 1.69}, "growth_of_its_distance_from_the_valence_band_meV_per_GPa": {"HSE06": -1, "DD-r²SCAN": 0, "r²SCAN": -1}, "growth_of_its_distance_from_the_conduction_band_meV_per_GPa": {"HSE06": 3, "DD-r²SCAN": 3, "r²SCAN": 3}}], "agreement_of_the_methods": "Each of the defect's volumes and slopes has 3 methods. Of the 10 that aren't close to zero, they agree on every sign, and their range is a median 5% of the largest size.", "series_in_HSE06": {"hydrostatic_pressure": {"volume_change_%": [-1.5, 0.0, 1.5], "pressure_GPa": [3.6, 0.0, -3.38], "band_gap_eV": [3.153, 3.146, 3.138], "charge_+1": {"change_in_formation_energy_meV": [261, 0, -253], "the_same_at_the_conduction_band_meV": [268, 0, -261], "mean_distance_from_O_to_its_1_nearest_C_Å": [1.369, 1.37, 1.371], "mean_distance_from_As_to_its_4_nearest_C_Å": [1.892, 1.901, 1.911]}, "charge_-1": {"change_in_formation_energy_meV": [253, 0, -246], "mean_distance_from_O_to_its_3_nearest_Si_Å": [1.725, 1.729, 1.733], "mean_distance_from_As_to_its_4_nearest_C_Å": [1.92, 1.93, 1.939]}, "(+1/-1)_above_the_valence_band_eV": [2.162, 2.169]}, "biaxial_strain_on_(0 0 1)": {"strain_%": [-2.0, -1.0, 0.0, 1.0, 2.0], "stress_GPa": [-13.7, -6.58, 0.0, 6.06, 11.62], "volume_change_per_unit_strain": 1.8, "band_gap_eV": [2.986, 3.073, 3.146, 3.145, 3.042], "rise_of_the_valence_top_beyond_its_mean_slope_meV": [13, 3, 0, 64, 161], "charge_+1": {"change_in_formation_energy_meV": [261, 130, 0, -67, -104], "the_same_at_the_conduction_band_meV": [101, 57, 0, -68, -209], "mean_distance_from_O_to_its_1_nearest_C_Å": [1.36, 1.365, 1.37, 1.374, 1.379], "mean_distance_from_As_to_its_4_nearest_C_Å": [1.88, 1.901, 1.912, 1.923]}, "charge_-1": {"change_in_formation_energy_meV": [462, 237, 0, -309, -657], "mean_distance_from_O_to_its_3_nearest_Si_Å": [1.72, 1.725, 1.729, 1.733, 1.737], "mean_distance_from_As_to_its_4_nearest_C_Å": [1.907, 1.918, 1.93, 1.941, 1.953]}}, "uniaxial_stress_along_[1 0 0]_unless_another_is_named": {"strain_%": [-1.0, 0.0, 1.0], "stress_GPa": [-5.12, 0.0, 4.87], "volume_change_per_unit_strain": 0.71, "band_gap_eV": [3.04, 3.146, 3.069], "rise_of_the_valence_top_beyond_its_mean_slope_meV": [55, 0, 50], "charge_+1": {"direction": ["[0 1 0]", null, "[1 0 0]"], "change_in_formation_energy_meV": [72, 0, -19], "the_same_at_the_conduction_band_meV": [-34, 0, -96], "mean_distance_from_O_to_its_1_nearest_C_Å": [1.369, 1.37, 1.372], "mean_distance_from_As_to_its_4_nearest_C_Å": [1.897, 1.901, 1.905]}, "charge_-1": {"direction": ["[1 0 0]", null, "[1 1 0]"], "change_in_formation_energy_meV": [32, 0, -150], "mean_distance_from_O_to_its_3_nearest_Si_Å": [1.728, 1.729, 1.731], "mean_distance_from_As_to_its_4_nearest_C_Å": [1.925, 1.93, 1.934]}}}, "run_times": ["HSE06 relaxation and search for lower states of the perfect supercell, in the DFT code (160 atoms): 21 s on one H100.", "HSE06 relaxation and search for lower states, in the DFT code, 2 runs (161 atoms): 1,532 to 1,669 s each on 8 vCPUs (AMD EPYC 9755).", "HSE06 relaxations and searches for lower states under strain of the perfect supercell, in the DFT code, 5 runs (160 atoms): 33 to 60 s each on one H200.", "HSE06 relaxations and searches for lower states under strain, in the DFT code, 2 runs (161 atoms): 6,457 to 7,066 s each on 8 vCPUs (Intel Xeon).", "DD-r²SCAN relaxation and search for lower states of the perfect supercell, in the DFT code (160 atoms): 26 s on one H100.", "DD-r²SCAN relaxation and search for lower states, in the DFT code, 2 runs (161 atoms): 1,191 to 1,194 s each on 8 vCPUs (Intel Xeon).", "r²SCAN relaxation and search for lower states of the perfect supercell, in the DFT code (160 atoms): 89 s on 8 vCPUs (AMD EPYC).", "r²SCAN relaxation and search for lower states, in the DFT code, 2 runs (161 atoms): 104 to 107 s each on 8 vCPUs (Intel Xeon)."]}